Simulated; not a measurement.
{"series": "Local modes of F_i–H_i(+1) across hosts", "what_changes": "the host", "about": "These values are gathered from the members' own records, and the series may have further members that aren't given here. A pair of members is compared in the methods that have both. The methods disagree on it if two put it in opposite orders, each by more than any stated margin, and it's otherwise too close to tell if one is within that margin. Signs are counted likewise. A percentage is null where the mean size is within the margin. Agreement between methods doesn't show that they're right.", "quantities": [{"quantity": "the harmonic wavenumber of the highest local vibrational mode of the defect's light atoms and their neighbours, in cm⁻¹", "methods_and_checks": ["Plane-wave PAW DFT in VASP, by finite displacements, in cells of 64 to 224 sites. Each method relaxes the defect itself, on one fixed lattice. A mode counts as local only outside the host's phonon bands, so a defect with none may still vibrate faster than one whose mode lies in a gap between them. Another method's value is for the mode that is highest in r²SCAN, though it may not be that method's own highest. It's r²SCAN's value times their ratio, which may be from a smaller cell or fewer k-points. A small v is a vacancy. For modes of H, r²SCAN passed a check against 43 measured lines, mostly stretches, in Si, Ge, III–V and II–VI compounds and oxides. Taking the anharmonic fundamental where one is given, it was 3.3% off on average and 12% at worst, and its changes between defects in one host were 15% off, with the right sign in all 61 that were over 3%. Ten of those stretches have only a harmonic value, which was 5% too high on average. With the same anharmonic shifts, HSE06 was about 4% off (mostly too high), PBEsol 6% (mostly too low) and RPBE 3%."], "members": [{"member": "monoclinic HfO₂", "note": "In r²SCAN it lies 334% above the host's phonon bands. The light atom with the largest share is H (94%), which is nearest to O at 0.97 Å and Hf at 2.40 Å.", "r²SCAN": 3561.0, "HSE06": 3623.0, "PBEsol": 3318.0, "RPBE": 3488.0}, {"member": "monoclinic ZrO₂", "note": "In r²SCAN it lies 344% above the host's phonon bands. The light atom with the largest share is H (94%), which is nearest to O at 0.97 Å and Zr at 2.42 Å.", "r²SCAN": 3581.0, "HSE06": 3640.0, "PBEsol": 3346.0, "RPBE": 3521.0}], "agreement": {"margin": 10.0, "all methods": {"on_each_member's_sign": {"agree": 2, "disagree": 0}, "on_each_pair's_order": {"agree": 1, "disagree": 0}}, "HSE06 against r²SCAN": {"on_each_member's_sign": {"agree": 2, "disagree": 0}, "on_each_pair's_order": {"agree": 1, "disagree": 0}, "mean_difference": 60.5, "mean_absolute_difference_as_percent_of_the_mean_size": 1.7, "mean_absolute_difference_in_changes_between_members_as_percent_of_their_mean_size": 15.0}, "PBEsol against r²SCAN": {"on_each_member's_sign": {"agree": 2, "disagree": 0}, "on_each_pair's_order": {"agree": 1, "disagree": 0}, "mean_difference": -239.0, "mean_absolute_difference_as_percent_of_the_mean_size": 6.7, "mean_absolute_difference_in_changes_between_members_as_percent_of_their_mean_size": 40.0}, "RPBE against r²SCAN": {"on_each_member's_sign": {"agree": 2, "disagree": 0}, "on_each_pair's_order": {"agree": 1, "disagree": 0}, "mean_difference": -66.5, "mean_absolute_difference_as_percent_of_the_mean_size": 1.9, "mean_absolute_difference_in_changes_between_members_as_percent_of_their_mean_size": 65.0}}}]}